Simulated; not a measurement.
{"series": "Reactions with Si2H6 in the gas: exchange of ligands, by its Si–H, at a precursor's CH3", "what_changes": "the precursor, which may be a fragment of one or the product of its earlier exchanges, and may never have been made", "about": "These values are gathered from the members' own records, and the series may have further members that aren't given here. A pair of members is compared in the methods that have both. The methods disagree on it if two put it in opposite orders, each by more than any stated margin, and it's otherwise too close to tell if one is within that margin. Signs are counted likewise. A percentage is null where the mean size is within the margin. Agreement between methods doesn't show that they're right.", "quantities": [{"quantity": "the reaction's enthalpy at 298 K, in kJ/mol", "methods_and_checks": ["Single points in def2-TZVPD in PySCF, on ωB97X-D3(BJ) structures (or in a few cases ωB97X-V's) that the learned potential OrbMol-v2 proposed, with harmonic thermal terms. Each is one reaction of free molecules in the gas, which was listed by rule, and the pair may react faster in another way. Against measurements on small molecules, ωB97M-V missed three of our five marks. Its reaction enthalpies are off by 7 kJ/mol on average (8%) in 27 cases with no transition metal, which passed, and by 20 (24%) in 14 with one, which missed. Its 16 rates of abstraction are off threefold on average, which passed. Its 12 other rates are off twentyfold, and their changes between like cases by 106%, which missed. The worst are its only two of transition metals: Ti(NMe2)4 with NH3 is ten million times too slow, for no known reason, and Fe(CO)4 with H2, which changes spin, 20,000 times too fast. Its 20 activation energies are off by 7 kJ/mol (42%), which missed. In that order CCSD(T), which lacks that Ti case, is off by 6%, 16%, elevenfold, eightfold and 21%. Four more cases have no calculated rate. Nearly all the rates are of silanes and germanes, and none is of Mo, W, Ru, Rh or Ir, nor of an exchange between centres, a silylation, an addition to an oxo or a transfer of O."], "members": [{"member": "Al(CH3)2Cl + Si2H6 → AlH(CH3)Cl + CH3SiH2SiH3", "ωB97M-V": 9.3, "PW6B95-D3(BJ)": 9.5, "PBE0-D3(BJ)": 8.7, "r²SCAN-D4": 10.7}, {"member": "Al(CH3)3 + Si2H6 → AlH(CH3)2 + CH3SiH2SiH3", "ωB97M-V": 4.6, "PW6B95-D3(BJ)": 4.8, "PBE0-D3(BJ)": 3.9, "r²SCAN-D4": 5.9}, {"member": "Al(CH3CH(CH3)O)(CH3)2 + Si2H6 → AlH(CH3CH(CH3)O)(CH3) + CH3SiH2SiH3", "ωB97M-V": 5.5, "PW6B95-D3(BJ)": 5.3, "PBE0-D3(BJ)": 4.6, "r²SCAN-D4": 6.7}, {"member": "AlH(CH3)2 + Si2H6 → AlH2(CH3) + CH3SiH2SiH3", "ωB97M-V": 5.2, "PW6B95-D3(BJ)": 5.5, "PBE0-D3(BJ)": 4.5, "r²SCAN-D4": 6.7}, {"member": "B(CH3)3 + Si2H6 → BH(CH3)2 + CH3SiH2SiH3", "ωB97M-V": 13.1, "PW6B95-D3(BJ)": 12.1, "PBE0-D3(BJ)": 13.3, "r²SCAN-D4": 14.0}, {"member": "Ga(CH3)3 + Si2H6 → GaH(CH3)2 + CH3SiH2SiH3", "ωB97M-V": -7.6, "PW6B95-D3(BJ)": -6.9, "PBE0-D3(BJ)": -8.2, "r²SCAN-D4": -7.4}, {"member": "In(CH3)3 + Si2H6 → InH(CH3)2 + CH3SiH2SiH3", "ωB97M-V": -20.7, "PW6B95-D3(BJ)": -19.2, "PBE0-D3(BJ)": -21.4, "r²SCAN-D4": -21.1}, {"member": "Nb(CH3)3Cl2 + Si2H6 → NbH(CH3)2Cl2 + CH3SiH2SiH3", "ωB97M-V": -8.4, "PW6B95-D3(BJ)": -6.3, "PBE0-D3(BJ)": -8.8, "r²SCAN-D4": -5.8}, {"member": "Pt(CH3)2(CO)2 + Si2H6 → PtH(CH3)(CO)2 + CH3SiH2SiH3", "ωB97M-V": -42.7, "PW6B95-D3(BJ)": -39.9, "PBE0-D3(BJ)": -41.9, "r²SCAN-D4": -39.3}, {"member": "Pt(CH3)2(cod) + Si2H6 → PtH(CH3)(cod) + CH3SiH2SiH3 (cod is 1,5-cyclooctadiene, C8H12)", "note": "Its own record has doubts.", "ωB97M-V": -35.7, "PW6B95-D3(BJ)": -34.0, "PBE0-D3(BJ)": -35.9, "r²SCAN-D4": -34.0}, {"member": "Pt(CH3)3Cp + Si2H6 → PtH(CH3)2Cp + CH3SiH2SiH3 (Cp is cyclopentadienyl, C5H5)", "ωB97M-V": -54.9, "PW6B95-D3(BJ)": -51.7, "PBE0-D3(BJ)": -55.3, "r²SCAN-D4": -52.7}, {"member": "Pt(MeCp)(CH3)3 + Si2H6 → PtH(MeCp)(CH3)2 + CH3SiH2SiH3 (MeCp is methylcyclopentadienyl, C6H7)", "note": "Its own record has doubts.", "ωB97M-V": -54.6, "PW6B95-D3(BJ)": -51.3, "PBE0-D3(BJ)": -55.0, "r²SCAN-D4": -52.5}, {"member": "Ru(CH3)Cp(CO)2 + Si2H6 → RuHCp(CO)2 + CH3SiH2SiH3 (Cp is cyclopentadienyl, C5H5)", "note": "Its own record has doubts.", "ωB97M-V": -68.7, "PW6B95-D3(BJ)": -65.7, "PBE0-D3(BJ)": -69.2, "r²SCAN-D4": -66.8}, {"member": "Si(CH3)3(N(CH3)2) + Si2H6 → SiH(CH3)2(N(CH3)2) + CH3SiH2SiH3", "ωB97M-V": 8.7, "PW6B95-D3(BJ)": 6.4, "PBE0-D3(BJ)": 6.8, "r²SCAN-D4": 7.9}, {"member": "Si(CH3)4 + Si2H6 → SiH(CH3)3 + CH3SiH2SiH3", "ωB97M-V": 7.7, "PW6B95-D3(BJ)": 5.7, "PBE0-D3(BJ)": 6.3, "r²SCAN-D4": 7.1}, {"member": "SiCl(CH3)3 + Si2H6 → SiHCl(CH3)2 + CH3SiH2SiH3", "ωB97M-V": 14.0, "PW6B95-D3(BJ)": 12.0, "PBE0-D3(BJ)": 12.6, "r²SCAN-D4": 13.5}, {"member": "SiH(CH3)3 + Si2H6 → SiH2(CH3)2 + CH3SiH2SiH3", "ωB97M-V": 6.2, "PW6B95-D3(BJ)": 4.9, "PBE0-D3(BJ)": 5.1, "r²SCAN-D4": 5.9}, {"member": "Sn(CH3)4 + Si2H6 → SnH(CH3)3 + CH3SiH2SiH3", "ωB97M-V": -14.8, "PW6B95-D3(BJ)": -14.8, "PBE0-D3(BJ)": -16.0, "r²SCAN-D4": -15.9}, {"member": "Ta(CH3)3Cl2 + Si2H6 → TaH(CH3)2Cl2 + CH3SiH2SiH3", "ωB97M-V": -2.6, "PW6B95-D3(BJ)": -1.7, "PBE0-D3(BJ)": -3.6, "r²SCAN-D4": -1.2}, {"member": "Ti(CH3)2Cp2 + Si2H6 → TiH(CH3)Cp2 + CH3SiH2SiH3 (Cp is cyclopentadienyl, C5H5)", "ωB97M-V": -31.1, "PW6B95-D3(BJ)": -26.6, "PBE0-D3(BJ)": -31.8, "r²SCAN-D4": -27.0}, {"member": "Ti(CH3)Cl3 + Si2H6 → TiHCl3 + CH3SiH2SiH3", "ωB97M-V": 18.5, "PW6B95-D3(BJ)": 23.1, "PBE0-D3(BJ)": 22.7, "r²SCAN-D4": 27.3}, {"member": "W(CH3)6 + Si2H6 → WH(CH3)5 + CH3SiH2SiH3", "ωB97M-V": -41.9, "PW6B95-D3(BJ)": -41.7, "PBE0-D3(BJ)": -48.2, "r²SCAN-D4": -44.0}, {"member": "Zn(CH3)2 + Si2H6 → ZnH(CH3) + CH3SiH2SiH3", "ωB97M-V": -13.2, "PW6B95-D3(BJ)": -10.8, "PBE0-D3(BJ)": -12.6, "r²SCAN-D4": -11.8}], "agreement": {"margin": 4.0, "all methods": {"on_each_member's_sign": {"agree": 21, "disagree": 0, "too_close_to_tell": 2}, "on_each_pair's_order": {"agree": 224, "disagree": 0, "too_close_to_tell": 29}}, "PW6B95-D3(BJ) against ωB97M-V": {"on_each_member's_sign": {"agree": 22, "disagree": 0, "too_close_to_tell": 1}, "on_each_pair's_order": {"agree": 225, "disagree": 0, "too_close_to_tell": 28}, "mean_difference": 0.991, "mean_absolute_difference_as_percent_of_the_mean_size": 8.2, "mean_absolute_difference_in_changes_between_members_as_percent_of_their_mean_size": 8.1}, "PBE0-D3(BJ) against ωB97M-V": {"on_each_member's_sign": {"agree": 21, "disagree": 0, "too_close_to_tell": 2}, "on_each_pair's_order": {"agree": 226, "disagree": 0, "too_close_to_tell": 27}, "mean_difference": -0.665, "mean_absolute_difference_as_percent_of_the_mean_size": 5.5, "mean_absolute_difference_in_changes_between_members_as_percent_of_their_mean_size": 5.2}, "r²SCAN-D4 against ωB97M-V": {"on_each_member's_sign": {"agree": 22, "disagree": 0, "too_close_to_tell": 1}, "on_each_pair's_order": {"agree": 226, "disagree": 0, "too_close_to_tell": 27}, "mean_difference": 1.32, "mean_absolute_difference_as_percent_of_the_mean_size": 8.6, "mean_absolute_difference_in_changes_between_members_as_percent_of_their_mean_size": 7.8}}}, {"quantity": "the enthalpy of the fastest path's highest saddle over the free reactants at 298 K, in kJ/mol", "methods_and_checks": ["Single points in def2-TZVPD in PySCF, on ωB97X-D3(BJ) structures (or in a few cases ωB97X-V's) that the learned potential OrbMol-v2 proposed, with harmonic thermal terms. Each is one reaction of free molecules in the gas, which was listed by rule, and the pair may react faster in another way. Against measurements on small molecules, ωB97M-V missed three of our five marks. Its reaction enthalpies are off by 7 kJ/mol on average (8%) in 27 cases with no transition metal, which passed, and by 20 (24%) in 14 with one, which missed. Its 16 rates of abstraction are off threefold on average, which passed. Its 12 other rates are off twentyfold, and their changes between like cases by 106%, which missed. The worst are its only two of transition metals: Ti(NMe2)4 with NH3 is ten million times too slow, for no known reason, and Fe(CO)4 with H2, which changes spin, 20,000 times too fast. Its 20 activation energies are off by 7 kJ/mol (42%), which missed. In that order CCSD(T), which lacks that Ti case, is off by 6%, 16%, elevenfold, eightfold and 21%. Four more cases have no calculated rate. Nearly all the rates are of silanes and germanes, and none is of Mo, W, Ru, Rh or Ir, nor of an exchange between centres, a silylation, an addition to an oxo or a transfer of O."], "members": [{"member": "Al(CH3)2Cl + Si2H6 → AlH(CH3)Cl + CH3SiH2SiH3", "ωB97M-V": 94.7, "PW6B95-D3(BJ)": 83.5, "PBE0-D3(BJ)": 79.6, "r²SCAN-D4": 82.4}, {"member": "Al(CH3)3 + Si2H6 → AlH(CH3)2 + CH3SiH2SiH3", "ωB97M-V": 86.5, "PW6B95-D3(BJ)": 75.6, "PBE0-D3(BJ)": 71.2, "r²SCAN-D4": 73.8}, {"member": "Al(CH3CH(CH3)O)(CH3)2 + Si2H6 → AlH(CH3CH(CH3)O)(CH3) + CH3SiH2SiH3", "ωB97M-V": 98.0, "PW6B95-D3(BJ)": 85.7, "PBE0-D3(BJ)": 83.5, "r²SCAN-D4": 85.8}, {"member": "AlH(CH3)2 + Si2H6 → AlH2(CH3) + CH3SiH2SiH3", "ωB97M-V": 87.3, "PW6B95-D3(BJ)": 76.1, "PBE0-D3(BJ)": 71.8, "r²SCAN-D4": 74.0}, {"member": "B(CH3)3 + Si2H6 → BH(CH3)2 + CH3SiH2SiH3", "ωB97M-V": 109.5, "PW6B95-D3(BJ)": 101.2, "PBE0-D3(BJ)": 93.2, "r²SCAN-D4": 102.2}, {"member": "Ga(CH3)3 + Si2H6 → GaH(CH3)2 + CH3SiH2SiH3", "ωB97M-V": 110.2, "PW6B95-D3(BJ)": 103.0, "PBE0-D3(BJ)": 96.4, "r²SCAN-D4": 96.2}, {"member": "In(CH3)3 + Si2H6 → InH(CH3)2 + CH3SiH2SiH3", "ωB97M-V": 117.5, "PW6B95-D3(BJ)": 110.4, "PBE0-D3(BJ)": 105.6, "r²SCAN-D4": 105.8}, {"member": "Nb(CH3)3Cl2 + Si2H6 → NbH(CH3)2Cl2 + CH3SiH2SiH3", "ωB97M-V": 109.3, "PW6B95-D3(BJ)": 95.7, "PBE0-D3(BJ)": 95.1, "r²SCAN-D4": 106.6}, {"member": "Pt(CH3)2(cod) + Si2H6 → PtH(CH3)(cod) + CH3SiH2SiH3 (cod is 1,5-cyclooctadiene, C8H12)", "note": "Its own record has doubts.", "ωB97M-V": 51.4, "PW6B95-D3(BJ)": 51.8, "PBE0-D3(BJ)": 49.0, "r²SCAN-D4": 57.3}, {"member": "Pt(MeCp)(CH3)3 + Si2H6 → PtH(MeCp)(CH3)2 + CH3SiH2SiH3 (MeCp is methylcyclopentadienyl, C6H7)", "note": "Its own record has doubts.", "ωB97M-V": 138.7, "PW6B95-D3(BJ)": 129.6, "PBE0-D3(BJ)": 114.9, "r²SCAN-D4": 104.7}, {"member": "Si(CH3)3(N(CH3)2) + Si2H6 → SiH(CH3)2(N(CH3)2) + CH3SiH2SiH3", "ωB97M-V": 273.7, "PW6B95-D3(BJ)": 259.3, "PBE0-D3(BJ)": 257.1, "r²SCAN-D4": 262.2}, {"member": "Si(CH3)4 + Si2H6 → SiH(CH3)3 + CH3SiH2SiH3", "ωB97M-V": 293.7, "PW6B95-D3(BJ)": 281.4, "PBE0-D3(BJ)": 277.0, "r²SCAN-D4": 283.3}, {"member": "SiCl(CH3)3 + Si2H6 → SiHCl(CH3)2 + CH3SiH2SiH3", "ωB97M-V": 277.4, "PW6B95-D3(BJ)": 263.7, "PBE0-D3(BJ)": 259.3, "r²SCAN-D4": 267.7}, {"member": "SiH(CH3)3 + Si2H6 → SiH2(CH3)2 + CH3SiH2SiH3", "ωB97M-V": 289.4, "PW6B95-D3(BJ)": 276.4, "PBE0-D3(BJ)": 272.2, "r²SCAN-D4": 279.4}, {"member": "Sn(CH3)4 + Si2H6 → SnH(CH3)3 + CH3SiH2SiH3", "ωB97M-V": 242.7, "PW6B95-D3(BJ)": 231.5, "PBE0-D3(BJ)": 227.9, "r²SCAN-D4": 228.9}, {"member": "Ta(CH3)3Cl2 + Si2H6 → TaH(CH3)2Cl2 + CH3SiH2SiH3", "ωB97M-V": 111.9, "PW6B95-D3(BJ)": 101.7, "PBE0-D3(BJ)": 99.8, "r²SCAN-D4": 110.4}, {"member": "Ti(CH3)2Cp2 + Si2H6 → TiH(CH3)Cp2 + CH3SiH2SiH3 (Cp is cyclopentadienyl, C5H5)", "ωB97M-V": 127.7, "PW6B95-D3(BJ)": 101.2, "PBE0-D3(BJ)": 104.7, "r²SCAN-D4": 110.9}, {"member": "Ti(CH3)Cl3 + Si2H6 → TiHCl3 + CH3SiH2SiH3", "ωB97M-V": 121.4, "PW6B95-D3(BJ)": 99.4, "PBE0-D3(BJ)": 98.4, "r²SCAN-D4": 104.7}, {"member": "W(CH3)6 + Si2H6 → WH(CH3)5 + CH3SiH2SiH3", "ωB97M-V": 56.7, "PW6B95-D3(BJ)": 46.5, "PBE0-D3(BJ)": 46.9, "r²SCAN-D4": 54.9}, {"member": "Zn(CH3)2 + Si2H6 → ZnH(CH3) + CH3SiH2SiH3", "ωB97M-V": 141.3, "PW6B95-D3(BJ)": 130.9, "PBE0-D3(BJ)": 127.8, "r²SCAN-D4": 126.8}], "agreement": {"margin": 4.0, "all methods": {"on_each_member's_sign": {"agree": 20, "disagree": 0}, "on_each_pair's_order": {"agree": 159, "disagree": 8, "too_close_to_tell": 23}}, "PW6B95-D3(BJ) against ωB97M-V": {"on_each_member's_sign": {"agree": 20, "disagree": 0}, "on_each_pair's_order": {"agree": 169, "disagree": 2, "too_close_to_tell": 19}, "mean_difference": -11.7, "mean_absolute_difference_as_percent_of_the_mean_size": 8.0, "mean_absolute_difference_in_changes_between_members_as_percent_of_their_mean_size": 6.4}, "PBE0-D3(BJ) against ωB97M-V": {"on_each_member's_sign": {"agree": 20, "disagree": 0}, "on_each_pair's_order": {"agree": 174, "disagree": 0, "too_close_to_tell": 16}, "mean_difference": -15.4, "mean_absolute_difference_as_percent_of_the_mean_size": 10.5, "mean_absolute_difference_in_changes_between_members_as_percent_of_their_mean_size": 6.0}, "r²SCAN-D4 against ωB97M-V": {"on_each_member's_sign": {"agree": 20, "disagree": 0}, "on_each_pair's_order": {"agree": 164, "disagree": 4, "too_close_to_tell": 22}, "mean_difference": -11.0, "mean_absolute_difference_as_percent_of_the_mean_size": 7.9, "mean_absolute_difference_in_changes_between_members_as_percent_of_their_mean_size": 9.5}}}]}